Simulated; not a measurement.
{"formula": "Fr2PdS2", "space_group": "Immm", "property": "effective masses", "method": {"name": "r²SCAN+rVV10 without spin–orbit coupling or phonons, as the bare bands' conductivity masses, averaged over each edge's carriers at 300 K", "program": "The DFT code and BoltzTraP2 26.3.1"}, "notes": ["A carrier's mass is the harmonic mean over directions.", "The distance to the next band is the least at one k-point, among the states within 0.1 eV of the edge.", "Spin–orbit coupling on its heavy atoms can change the masses markedly.", "Coordinates of k are in the reciprocal axes of the conventional cell.", "The remaining notes are on the crystal's structure and ground state.", "Nearly all the compounds of Fr from which the hull is built are copies of like elements' compounds, so a missing competing phase is likelier than usual.", "The gap in r²SCAN+rVV10 is typically 20 to 30% too narrow, by our tests."], "caution": "Some of these results are doubtful; see the notes after them.", "values": {"electron_mass_mₑ": 1.7, "electron_masses_by_direction_mₑ": {"along b": 1.2, "along a": 1.5, "along c": 4.0}, "electron_density_of_states_mass_mₑ": 5.4, "effective_density_of_conduction_states_at_300_K_per_cm3": 3.1e+20, "conduction_bottom_at": "near k = (0.3, 0.53, 0)", "distance_to_the_next_conduction_band_eV": 1.74, "hole_mass_mₑ": 1.1, "hole_masses_by_direction_mₑ": {"along b": 0.93, "along a": 1.1, "along c": 1.3}, "hole_density_of_states_mass_mₑ": 1.0, "effective_density_of_valence_states_at_300_K_per_cm3": 2.7e+19, "valence_top_at": "Γ", "distance_to_the_next_valence_band_eV": 0.58}, "structure": {"cell": {"a": 3.743, "b": 7.519, "c": 10.61}, "sites": [["Fr", "4i", 0, 0, 0.3093], ["Pd", "2b", 0, 0.5, 0.5], ["S", "4g", 0, 0.2009, 0]], "relaxed_in": "r²SCAN+rVV10", "starting_structure": "a guess, made by putting other elements into another crystal's structure, with its cell estimated from like compounds, by learned potentials and a fit to DFT's volumes"}, "ground_state": {"method": "r²SCAN+rVV10", "program": "dft", "energy_above_hull_meV_per_atom": 0, "magnetic_order": "none"}, "notes_on_the_results": {"notes": ["The gap of these bands, 1.19 eV, is well under HSE06's with spin–orbit coupling, 2.06, so their edges may be other states than the real ones, or have other shapes."], "on_the_method": {"known_error": "These bands' gap is far from HSE06's, which our tests don't cover, and a light band's mass can then be off by a factor of two or more."}}, "run_times": {"this_property": ["r²SCAN+rVV10 single point with band energies (5 atoms, 72 k-points, bands at 76 k-points): 27 s on 4 vCPUs (Intel Xeon).", "r²SCAN+rVV10 single point with band energies, 4 runs (5 atoms, 72 k-points): from 6 s (bands at 258 k-points) to 21 s (bands at 320 k-points) on 16 vCPUs, summing to 54 s.", "BoltzTraP2, band interpolation and Boltzmann transport (5 atoms, 2 bands, 580 irreducible k-points): 7 s on 4 vCPUs (AMD EPYC).", "Together these used 17 vCPU-minutes."]}}